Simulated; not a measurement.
{"formula": "CuGeIrS4", "space_group": "Imma", "property": "Seebeck coefficient against doping and temperature", "of": {"carriers": "electrons"}, "method": {"name": "Boltzmann equation at a constant relaxation time, on r²SCAN's bands with spin–orbit coupling", "program": "The DFT code and BoltzTraP2 26.3.1", "known_error": "In our tests on 18 doped crystals with gaps under 1 eV in r²SCAN, it missed 76 measured coefficients by 24 μV/K in the median, and nine in ten by under 100."}, "notes": ["BoltzTraP2 interpolated the bands from 185 k-points that symmetry leaves distinct, and misses further points near the edges by about 2 meV.", "Each mass is that of one parabolic band with as many electrons and the same conductivity or Seebeck coefficient. Those are of the electrons alone, and count the undoped crystal's own among them.", "The values without an axis are for grains of all orientations side by side.", "While one sign of carrier conducts, the coefficient depends on how the relaxation time changes with energy, and not on its length. The second set of values has scattering in proportion to the density of states, which in doped crystals missed measurements by more, nearly always falling short, and sometimes had the wrong sign.", "Doping only moves the Fermi level in the static crystal's bands, which is crude at 10²¹ per cm³. Phonon drag and polarons are left out, and whether the crystal can be so doped or so heated isn't calculated.", "The remaining notes are on the crystal's structure and ground state.", "r²SCAN puts Cu's and Ag's filled d levels too high, so such a compound's gap is typically 0.6 to 1.1 eV too narrow, and can close."], "caution": "Some of these results are doubtful; see the notes after them.", "structure": {"cell": {"a": 6.984, "b": 7.114, "c": 9.802}, "sites": [["Cu", "4e", 0, 0.25, 0.6214], ["Ge", "4c", 0.25, 0.25, 0.25], ["Ir", "4a", 0, 0, 0], ["S", "8h", 0, 0.0109, 0.2407], ["S", "8i", 0.2246, 0.25, 0.0076]], "relaxed_in": "r²SCAN", "starting_structure": "a guess, made by putting other elements into another crystal's structure, and relaxing or resizing it with learned potentials"}, "values": {"net_doping_per_cm3": [1e+18, 1e+19, 1e+20, 1e+21], "seebeck_coefficient_microvolt_per_K": {"300 K": [-408, -219, -85, -30], "600 K": [-516, -323, -155, -57], "900 K": [-340, -382, -210, -82]}, "seebeck_coefficient_with_scattering_by_density_of_states_microvolt_per_K": {"300 K": [-343, -159, -41, -9], "600 K": [-442, -250, -90, -16], "900 K": [-423, -307, -134, -24]}, "seebeck_coefficient_by_axis_microvolt_per_K": {"a": {"300 K": [-403, -214, -79, -29], "600 K": [-509, -316, -148, -55], "900 K": [-455, -380, -203, -80]}, "b": {"300 K": [-421, -232, -94, -31], "600 K": [-530, -340, -168, -61], "900 K": [-166, -388, -223, -86]}, "c": {"300 K": [-405, -216, -82, -29], "600 K": [-512, -319, -151, -56], "900 K": [-417, -380, -205, -80]}}, "conductivity_over_relaxation_time_1e18_per_ohm_m_s": {"300 K": [0.053, 0.51, 4.4, 36], "600 K": [0.047, 0.46, 4.3, 35], "900 K": [0.096, 0.43, 4.1, 33]}, "conductivity_over_relaxation_time_by_axis_1e18_per_ohm_m_s": {"a": {"300 K": [0.061, 0.59, 4.7, 35], "600 K": [0.051, 0.5, 4.5, 34], "900 K": [0.091, 0.45, 4.2, 32]}, "b": {"300 K": [0.038, 0.38, 3.8, 37], "600 K": [0.038, 0.38, 3.8, 36], "900 K": [0.1, 0.39, 3.7, 35]}, "c": {"300 K": [0.059, 0.58, 4.8, 36], "600 K": [0.051, 0.5, 4.5, 35], "900 K": [0.095, 0.46, 4.3, 33]}}, "undoped_seebeck_coefficient_microvolt_per_K": {"600 K": -201, "900 K": -218}, "undoped_seebeck_coefficient_with_scattering_by_density_of_states_microvolt_per_K": {"600 K": -595, "900 K": -426}, "undoped_seebeck_coefficient_by_axis_microvolt_per_K": {"a": {"600 K": -585, "900 K": -419}, "b": {"600 K": 213, "900 K": 26}, "c": {"600 K": -440, "900 K": -348}}, "undoped_conductivity_over_relaxation_time_1e18_per_ohm_m_s": {"600 K": 0.0032, "900 K": 0.077}, "undoped_conductivity_over_relaxation_time_by_axis_1e18_per_ohm_m_s": {"a": {"600 K": 0.0026, "900 K": 0.066}, "b": {"600 K": 0.0041, "900 K": 0.093}, "c": {"600 K": 0.0029, "900 K": 0.072}}, "undoped_carriers_of_each_sign_per_cm3": {"600 K": 4.5e+16, "900 K": 1.3e+18}, "fermi_level_above_the_conduction_band_bottom_eV": {"300 K": [-0.06, 0.01, 0.13, 0.44], "600 K": [-0.18, -0.05, 0.11, 0.43], "900 K": [-0.27, -0.14, 0.07, 0.42]}, "conductivity_mass_in_electron_masses": {"300 K": [0.53, 0.55, 0.64, 0.79], "600 K": [0.61, 0.61, 0.66, 0.81], "900 K": [0.66, 0.66, 0.69, 0.84]}, "seebeck_mass_in_electron_masses": {"300 K": [0.51, 0.53, 0.64, 0.99], "600 K": [0.6, 0.61, 0.69, 0.97], "900 K": [0.69, 0.7, 0.75, 0.95]}, "highest_power_factor_over_relaxation_time_1e10_W_per_m_K2_s": {"300 K": 3.5, "600 K": 12, "900 K": 24}, "doping_at_that_power_factor_per_cm3": {"300 K": 7e+20, "600 K": 6e+20, "900 K": 6e+20}, "seebeck_coefficient_at_that_power_factor_microvolt_per_K": {"300 K": -38, "600 K": -74, "900 K": -107}, "with_a_coefficient_of_at_least_100_microvolt_per_K": {"highest_power_factor_over_relaxation_time_1e10_W_per_m_K2_s": {"300 K": 3.1, "600 K": 12}, "doping_at_that_power_factor_per_cm3": {"300 K": 7e+19, "600 K": 3e+20}, "seebeck_coefficient_at_that_power_factor_microvolt_per_K": {"300 K": -100, "600 K": -101}}, "gap_of_these_bands_eV": 0.78}, "ground_state": {"method": "r²SCAN", "program": "dft", "energy_above_hull_meV_per_atom": 0, "magnetic_order": "none"}, "notes_on_the_results": {"notes": ["The undoped crystal's own electrons and holes change the coefficient by 10 μV/K or more up to 10¹⁸ per cm³ at 900 K, and the second set's often at heavier doping and lower temperature too. Those values hang on the gap, and on giving electrons and holes the same relaxation time. r²SCAN usually makes a gap too narrow. HSE06 gives these bands a gap of 1.37 eV.", "The bands have a gap of 0.78 eV, against a gap of 0.76 eV without spin–orbit coupling.", "Within 0.3 eV of their bottom, the conduction bands have minima at Γ (one valley) and at Γ (one valley, 0.30 eV higher).", "The undoped values hang on the gap, and the coefficient above all on the assumption that electrons and holes have the same relaxation time. At 600 K they hold only for a perfect crystal, since a real one's defects can outnumber so few carriers. At 300 K the gap is too wide for the sums to give them.", "The highest power factor is sought among the dopings of 10¹⁷ to 10²¹ per cm³ that give the coefficient the carriers' own sign, and leave the Fermi level within 0.5 eV of the gap. At 300 and 600 K its coefficient is under 100 μV/K in size, so the carriers' own conduction of heat would leave a poor thermoelectric."]}, "run_times": {"this_property": ["r²SCAN+SOC single point with band energies, 3 runs (14 atoms, 72 k-points): from 23 s (bands at 38 k-points) to 33 s (bands at 75 k-points) on 16 vCPUs (AMD EPYC), summing to 89 s.", "BoltzTraP2, band interpolation and Boltzmann transport (14 atoms, 12 bands, 185 irreducible k-points): 6 s on 4 vCPUs (Intel Xeon).", "BoltzTraP2, band interpolation and search for valleys (14 atoms, 12 bands, 185 irreducible k-points): 3 s on 4 vCPUs (Intel Xeon).", "Together these used 24 vCPU-minutes."]}}